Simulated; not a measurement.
{"material": "Cmcm NiB(110) on I4₁/amd TiO₂(101)", "family": "metals on semiconductors and insulators", "design": {"substrate": "TiO2 I4_1/amd", "film": "NiB", "fit": 1}, "method": "One abrupt interface between two stoichiometric slabs in vacuum, at 0 K, with the film strained to the substrate. Each crystal was relaxed beforehand in r²SCAN+rVV10 in VASP. The learned potential PET-MAD ranked its faces and endings, and with D3 chose the arrangement, and but for a ferromagnet set the film's thinning and inner displacements and each slab's far face, which DFT holds as they are. r²SCAN+rVV10 in our DFT code (PAW, 480 eV, dipole correction) relaxed up to 6 Å on each side of the interface, and the same atoms of each slab alone, for up to three pairs of endings. The values are those of the pair with the highest work of separation less what its two cuts cost in the potential. Band edges are those of the unstrained bulk crystals in HSE06, plus any spin–orbit shift from r²SCAN in VASP, lined up by the atoms' potentials in each slab's middle, and followed to the interface along any field there.", "check_against_measurements": {"summary": "The barriers were compared with published measurements on 249 pairs, whatever face was measured and with a pair's two barriers related by its measured gap, and were 0.45 eV off for electrons and 0.53 for holes (root mean square), with the largest misses on wide gaps. Their differences between two substrates under one metal beat predicting none, though for electrons only narrowly without the gaps of over 5 eV, but those between two metals on one substrate didn't: they were 0.44 eV off against 0.38, though 70% of those measured at 0.2 eV or more had the right sign. The works were compared with those of 62 pairs, mostly from liquid drops on ceramics or glass and then raised by 28% (the median by which the solid metals' calculated surface energies exceed their liquids' measured surface tensions), and were 0.76 J/m² too high on average, most of all on nitrides, SiC and diamond, and their differences were worse than predicting none (1.04 against 0.54 J/m²). The dipole is unchecked. Where two metals' barriers were calculated to differ by 0.65 eV or more, the measured difference was typically a third of that, so a ranking of metals is the calculation's, and may not hold in real contacts. The 25 electron barriers that were calculated at 0.6 eV or less, with 1.5 eV or more for holes, were 0.5 eV too low on average. About a fifth of the library was added after this comparison: most of its magnets, ordered alloys and semimetals, every crystal of over 24 atoms, and those with Pr, Nd or a noble gas. Eleven electron barriers with those metals, seven of them Cr's, were then 0.77 eV off, or 0.43 without Cr on BN, which was 2.2 eV too low. Three more were stopped unfinished.", "properties": {"electron barrier": {"bar": "missed, with an error in a change of substrate of 0.63 eV, against a bar of 0.40 and 1.31 for predicting no change", "least_change_taken_as_resolved": "0.65 eV"}, "hole barrier": {"bar": "missed, with an error in a change of substrate of 0.80 eV, against a bar of 0.40 and 1.71 for predicting no change", "least_change_taken_as_resolved": "0.8 eV"}}, "failed": {"a barrier's change between two metals on one substrate": "an error of 0.44 eV, against a bar of 0.40 and 0.38 for predicting no change", "work of separation": "an error in a change of 1.04 J/m², against a bar of 0.45 and 0.54 for predicting no change"}}, "known_limit": "Against measurements of liquid metals on crystals with a gap, this method's works of separation did worse than predicting no change. They are those of ideal, clean faces, and can be many times the measured ones, above all on diamond, SiC and nitrides. Our DFT code often warns that a k-mesh, which is shifted off Γ, lacks the crystal's symmetry. For 107 bulk crystals with that warning, the HSE06 gaps were within 0.1 eV of VASP's. Its effect on the slabs is untested.", "warnings": ["Nothing tests whether the two crystals would react, or whether this interface could be grown. Other faces, endings or oxygen contents can give very different values."], "caution": "Some of these results are doubtful; see the notes after them.", "substrate": {"formula": "TiO2", "space_group": "I4_1/amd", "lattice_lengths_A": [3.785, 3.785, 9.516], "face": "(101)", "cells_in_the_ending": 1, "outer_planes_before_relaxing": "O, TiO at 0.8 Å, TiO at 1.5 Å, O at 2.3 Å", "hse06_gap_eV": 3.59, "spin_orbit_coupling_included": false, "bare_ionisation_energy_eV": 8.53, "bare_electron_affinity_eV": 4.94}, "film": {"formula": "NiB", "space_group": "Cmcm", "lattice_lengths_A": [2.908, 7.304, 2.959], "face": "(110)", "cells_in_the_ending": 1, "outer_planes_before_relaxing": "Ni, B at 0.8 Å, B at 1.1 Å, Ni at 1.9 Å", "bare_work_function_eV": 4.57}, "fit": "7 cells of NiB(110) on 4 of TiO₂(101), with [1-10] along [010], in 77.5 Å² and 256 atoms; the film is strained by −1.1% and −3.7% in the plane and +3.0% along its normal", "values": {"electron_barrier_eV": 0.25, "hole_barrier_eV": 3.34, "work_of_separation_J_per_m2": 1.04, "shortest_distance_across_A": 1.87, "interface_dipole_eV": -0.62}, "standard_errors": {"electron_barrier_eV": 0.2, "hole_barrier_eV": 0.2}, "definitions": {"electron_barrier_eV": "The substrate's conduction edge less the Fermi level.", "hole_barrier_eV": "The Fermi level less the substrate's valence edge.", "work_of_separation_J_per_m2": "The energy to part the interface into two relaxed slabs, with the film still strained.", "shortest_distance_across_A": "The shortest distance between an atom of the substrate and one of the film.", "interface_dipole_eV": "How far joining raises the film's levels against the substrate's, from where a common vacuum level puts them.", "standard_errors": "Rough allowances for tied endings, a field in a slab or charge in r²SCAN's bands. They aren't statistical, and leave out the method's own error."}, "search": ["the learned potential PET-MAD, with D3's dispersion, relaxed 32 placings, and has a work of separation of 1.11 J/m² for this one", "TiO₂ ends, before relaxing and in one cell of its face, in O, TiO at 0.8 Å, TiO at 1.5 Å, O at 2.3 Å", "NiB ends, before relaxing and in one cell of its face, in Ni, B at 0.8 Å, B at 1.1 Å, Ni at 1.9 Å"], "other_endings": [], "bonding": "shortest distance across 1.87 Å (Ni–O, the film's atom first); contacts within 1.17 times their covalent radii and 0.7 Å of both atoms' shortest: Ni–O 6.4 per nm² at 1.87–2.06 Å, Ni–Ti 3.9 per nm² at 2.58–2.67 Å", "structure": {"cell_A": [[3.785, 0.0, 0.0], [0.0, 20.483, 0.0], [0.0, 0.0, 44.8]], "symbols": "O Ti O O Ti O O Ti O O Ti O O Ti O O Ti O O Ti O O Ti O O Ti O O Ti O O Ti O O Ti O O Ti O O Ti O O Ti O O Ti O O Ti O O Ti O O Ti O O Ti O O Ti O O Ti O O Ti O O Ti O O Ti O O Ti O O Ti O O Ti O O Ti O O Ti O O Ti O O Ti O O Ti O O Ti O O Ti O O Ti O O Ti O O Ti O O Ti O O Ti O O Ti O O Ti O O Ti O O Ti O O Ti O O Ti O O Ti O O Ti O Ni B B Ni Ni B B Ni Ni B B Ni Ni B B Ni Ni B B Ni Ni B B Ni Ni B B Ni Ni B B Ni Ni B B Ni Ni B B Ni Ni B B Ni Ni B B Ni Ni B B Ni Ni B B Ni Ni B B Ni Ni B B Ni Ni B B Ni Ni B B Ni Ni B B Ni Ni B B Ni Ni B B Ni Ni B B Ni Ni B B Ni Ni B B Ni Ni B B Ni Ni B B Ni Ni B B Ni Ni B B Ni", "substrate_atoms": 144, "positions_from_the_learned_potential_A": [[3.78, 0.95, 6.74], [3.78, 2.56, 7.59], [1.89, 3.06, 7.37], [3.78, 4.52, 8.14], [1.88, 4.89, 8.16], [3.78, 1.63, 9.1], [1.89, 4.5, 10.2], [0.0, 1.14, 11.0], [1.89, 1.54, 11.12], [3.79, 3.02, 11.68], [1.89, 3.39, 11.82], [3.79, 0.11, 12.56], [1.89, 3.05, 13.73], [1.89, 4.9, 14.46], [1.89, 0.14, 14.61], [3.79, 1.62, 15.2], [1.89, 1.99, 15.34], [1.89, 3.83, 16.07], [1.89, 1.65, 17.25], [1.89, 3.5, 17.98], [3.79, 3.86, 18.12], [3.79, 0.22, 18.71], [1.89, 0.59, 18.86], [1.89, 2.43, 19.59], [1.89, 0.25, 20.76], [1.89, 2.1, 21.5], [3.78, 2.45, 21.65], [1.89, 3.94, 22.22], [3.78, 4.32, 22.3], [1.86, 1.0, 23.1], [3.74, 3.92, 24.24], [1.87, 0.69, 25.03], [3.76, 1.08, 25.09], [1.89, 2.49, 25.87], [3.74, 2.94, 25.78], [0.28, 4.67, 26.58], [1.89, 6.07, 6.74], [1.89, 7.68, 7.59], [3.78, 8.18, 7.37], [1.89, 9.64, 8.14], [3.78, 10.01, 8.16], [1.89, 6.75, 9.1], [3.78, 9.62, 10.2], [1.9, 6.26, 11.0], [0.0, 6.66, 11.12], [1.89, 8.14, 11.68], [3.79, 8.51, 11.82], [1.89, 5.23, 12.56], [3.79, 8.17, 13.73], [3.79, 10.02, 14.46], [3.79, 5.26, 14.61], [1.89, 6.74, 15.2], [3.79, 7.11, 15.34], [3.79, 8.95, 16.07], [3.79, 6.77, 17.25], [3.79, 8.62, 17.98], [1.89, 8.99, 18.12], [1.89, 5.34, 18.71], [3.79, 5.71, 18.86], [3.79, 7.55, 19.59], [3.79, 5.38, 20.76], [3.79, 7.22, 21.5], [1.9, 7.58, 21.65], [0.0, 9.06, 22.21], [1.89, 9.44, 22.29], [0.06, 6.12, 23.11], [1.94, 9.02, 24.22], [0.09, 5.75, 25.03], [1.97, 6.15, 25.1], [0.06, 7.57, 25.86], [1.98, 8.04, 25.73], [1.66, 9.72, 26.55], [3.78, 11.19, 6.74], [3.78, 12.8, 7.59], [1.89, 13.3, 7.37], [3.78, 14.76, 8.14], [1.88, 15.13, 8.16], [3.78, 11.87, 9.1], [1.89, 14.74, 10.2], [0.0, 11.38, 11.0], [1.89, 11.78, 11.12], [3.79, 13.26, 11.68], [1.89, 13.63, 11.82], [3.79, 10.35, 12.56], [1.89, 13.29, 13.73], [1.89, 15.14, 14.46], [1.89, 10.38, 14.61], [3.79, 11.86, 15.2], [1.89, 12.23, 15.34], [1.89, 14.07, 16.07], [1.89, 11.9, 17.25], [1.89, 13.74, 17.98], [3.79, 14.11, 18.12], [3.79, 10.46, 18.71], [1.89, 10.83, 18.86], [1.89, 12.67, 19.59], [1.89, 10.5, 20.76], [1.89, 12.34, 21.5], [3.76, 12.69, 21.66], [1.87, 14.18, 22.21], [3.77, 14.56, 22.33], [1.78, 11.24, 23.13], [3.67, 14.14, 24.26], [1.72, 10.89, 25.06], [3.61, 11.32, 25.12], [1.69, 12.64, 26.13], [3.57, 13.19, 25.84], [0.13, 14.93, 26.52], [1.89, 16.31, 6.74], [1.89, 17.92, 7.59], [3.78, 18.42, 7.37], [1.89, 19.88, 8.14], [3.78, 20.26, 8.16], [1.89, 16.99, 9.1], [3.78, 19.86, 10.2], [1.9, 16.5, 11.0], [0.0, 16.9, 11.12], [1.89, 18.38, 11.68], [3.79, 18.75, 11.82], [1.89, 15.47, 12.56], [3.79, 18.42, 13.73], [3.79, 20.26, 14.46], [3.79, 15.51, 14.61], [1.89, 16.98, 15.2], [3.79, 17.35, 15.34], [3.79, 19.19, 16.07], [3.79, 17.02, 17.25], [3.79, 18.86, 17.98], [1.89, 19.23, 18.12], [1.89, 15.58, 18.71], [3.79, 15.95, 18.86], [3.79, 17.79, 19.59], [3.79, 15.62, 20.76], [3.79, 17.46, 21.5], [1.92, 17.81, 21.67], [0.03, 19.3, 22.23], [1.92, 19.69, 22.33], [0.08, 16.35, 23.13], [2.01, 19.29, 24.3], [0.1, 16.07, 25.04], [2.01, 16.52, 25.17], [0.14, 17.88, 26.12], [2.06, 18.39, 25.92], [1.74, 20.16, 26.6], [2.36, 4.92, 38.06], [0.5, 4.92, 37.49], [3.35, 3.45, 37.25], [1.43, 3.45, 36.32], [3.33, 4.92, 35.5], [1.46, 4.91, 34.73], [0.54, 3.45, 34.38], [2.46, 3.46, 33.58], [0.57, 4.91, 32.78], [2.49, 4.91, 31.99], [1.56, 3.44, 31.61], [3.48, 3.45, 30.84], [1.58, 4.93, 30.06], [3.45, 4.95, 29.25], [2.52, 3.47, 28.91], [0.63, 3.53, 28.21], [2.36, 7.84, 38.06], [0.5, 7.84, 37.49], [3.35, 6.38, 37.25], [1.43, 6.38, 36.32], [3.33, 7.84, 35.5], [1.46, 7.84, 34.73], [0.54, 6.37, 34.38], [2.46, 6.38, 33.58], [0.58, 7.85, 32.78], [2.5, 7.85, 31.98], [1.57, 6.39, 31.63], [3.49, 6.4, 30.86], [1.63, 7.84, 30.02], [3.52, 7.83, 29.12], [2.52, 6.39, 28.85], [0.64, 6.35, 28.22], [2.36, 10.77, 38.06], [0.5, 10.77, 37.49], [3.35, 9.3, 37.25], [1.43, 9.31, 36.32], [3.33, 10.77, 35.5], [1.46, 10.77, 34.73], [0.54, 9.3, 34.38], [2.46, 9.31, 33.58], [0.58, 10.77, 32.78], [2.51, 10.77, 31.97], [1.6, 9.32, 31.61], [3.53, 9.32, 30.85], [1.67, 10.8, 29.98], [3.57, 10.78, 29.05], [2.65, 9.31, 28.92], [0.77, 9.28, 28.19], [2.36, 13.7, 38.06], [0.5, 13.7, 37.49], [3.35, 12.23, 37.25], [1.43, 12.23, 36.32], [3.33, 13.69, 35.5], [1.46, 13.69, 34.73], [0.54, 12.23, 34.38], [2.46, 12.24, 33.58], [0.58, 13.7, 32.78], [2.5, 13.7, 31.98], [1.6, 12.23, 31.61], [3.53, 12.23, 30.84], [1.63, 13.67, 30.03], [3.52, 13.69, 29.15], [2.66, 12.23, 28.84], [0.77, 12.3, 28.13], [2.36, 16.62, 38.06], [0.5, 16.62, 37.49], [3.35, 15.16, 37.25], [1.43, 15.16, 36.32], [3.33, 16.62, 35.5], [1.46, 16.62, 34.73], [0.54, 15.15, 34.38], [2.46, 15.16, 33.58], [0.57, 16.63, 32.77], [2.48, 16.63, 31.97], [1.58, 15.16, 31.63], [3.49, 15.16, 30.85], [1.55, 16.66, 30.04], [3.42, 16.65, 29.2], [2.51, 15.17, 28.98], [0.65, 15.21, 28.3], [2.36, 19.55, 38.06], [0.5, 19.55, 37.49], [3.35, 18.08, 37.25], [1.43, 18.08, 36.32], [3.33, 19.55, 35.5], [1.46, 19.55, 34.73], [0.54, 18.08, 34.38], [2.46, 18.09, 33.58], [0.56, 19.55, 32.77], [2.48, 19.56, 31.96], [1.55, 18.1, 31.61], [3.46, 18.11, 30.82], [1.57, 19.54, 29.98], [3.47, 19.53, 29.11], [2.44, 18.08, 28.77], [0.56, 18.03, 28.12], [2.36, 1.99, 38.06], [0.5, 1.99, 37.49], [3.35, 0.53, 37.25], [1.43, 0.53, 36.32], [3.33, 1.99, 35.5], [1.46, 1.99, 34.73], [0.54, 0.52, 34.38], [2.46, 0.53, 33.58], [0.57, 1.99, 32.77], [2.48, 1.98, 31.95], [1.55, 0.53, 31.59], [3.48, 0.52, 30.84], [1.59, 1.99, 29.96], [3.47, 1.98, 28.96], [2.58, 0.51, 28.89], [0.7, 0.47, 28.09]], "relaxed_positions_A": [[3.78, 0.95, 6.74], [3.78, 2.56, 7.59], [1.89, 3.06, 7.37], [3.78, 4.52, 8.14], [1.88, 4.89, 8.16], [3.78, 1.63, 9.1], [1.89, 4.5, 10.2], [0.0, 1.14, 11.0], [1.89, 1.54, 11.12], [3.79, 3.02, 11.68], [1.89, 3.39, 11.82], [3.79, 0.11, 12.56], [1.89, 3.05, 13.73], [1.89, 4.9, 14.46], [1.89, 0.14, 14.61], [3.79, 1.62, 15.2], [1.89, 1.99, 15.34], [1.89, 3.83, 16.07], [1.89, 1.65, 17.25], [1.89, 3.5, 17.98], [3.79, 3.86, 18.12], [3.79, 0.22, 18.71], [1.89, 0.59, 18.86], [1.89, 2.43, 19.59], [1.89, 0.25, 20.76], [1.89, 2.1, 21.5], [3.78, 2.47, 21.63], [1.89, 3.94, 22.22], [3.79, 4.32, 22.33], [1.88, 1.01, 23.09], [3.73, 3.94, 24.25], [1.87, 0.7, 25.03], [3.77, 1.1, 25.08], [1.9, 2.51, 25.88], [3.76, 2.93, 25.81], [0.33, 4.69, 26.58], [1.89, 6.07, 6.74], [1.89, 7.68, 7.59], [3.78, 8.18, 7.37], [1.89, 9.64, 8.14], [3.78, 10.01, 8.16], [1.89, 6.75, 9.1], [3.78, 9.62, 10.2], [1.9, 6.26, 11.0], [0.0, 6.66, 11.12], [1.89, 8.14, 11.68], [3.79, 8.51, 11.82], [1.89, 5.23, 12.56], [3.79, 8.17, 13.73], [3.79, 10.02, 14.46], [3.79, 5.26, 14.61], [1.89, 6.74, 15.2], [3.79, 7.11, 15.34], [3.79, 8.95, 16.07], [3.79, 6.77, 17.25], [3.79, 8.62, 17.98], [1.89, 8.99, 18.12], [1.89, 5.34, 18.71], [3.79, 5.71, 18.86], [3.79, 7.55, 19.59], [3.79, 5.38, 20.76], [3.79, 7.22, 21.5], [1.9, 7.59, 21.62], [0.01, 9.06, 22.21], [1.89, 9.44, 22.31], [0.07, 6.14, 23.1], [1.96, 9.04, 24.23], [0.1, 5.75, 25.04], [1.98, 6.18, 25.1], [0.07, 7.58, 25.87], [1.98, 8.04, 25.74], [1.62, 9.73, 26.54], [3.78, 11.19, 6.74], [3.78, 12.8, 7.59], [1.89, 13.3, 7.37], [3.78, 14.76, 8.14], [1.88, 15.13, 8.16], [3.78, 11.87, 9.1], [1.89, 14.74, 10.2], [0.0, 11.38, 11.0], [1.89, 11.78, 11.12], [3.79, 13.26, 11.68], [1.89, 13.63, 11.82], [3.79, 10.35, 12.56], [1.89, 13.29, 13.73], [1.89, 15.14, 14.46], [1.89, 10.38, 14.61], [3.79, 11.86, 15.2], [1.89, 12.23, 15.34], [1.89, 14.07, 16.07], [1.89, 11.9, 17.25], [1.89, 13.74, 17.98], [3.79, 14.11, 18.12], [3.79, 10.46, 18.71], [1.89, 10.83, 18.86], [1.89, 12.67, 19.59], [1.89, 10.5, 20.76], [1.89, 12.34, 21.5], [3.77, 12.71, 21.63], [1.88, 14.18, 22.23], [3.77, 14.56, 22.35], [1.8, 11.25, 23.11], [3.72, 14.17, 24.27], [1.73, 10.88, 25.05], [3.62, 11.34, 25.12], [1.71, 12.65, 26.12], [3.57, 13.18, 25.85], [0.13, 14.92, 26.52], [1.89, 16.31, 6.74], [1.89, 17.92, 7.59], [3.78, 18.42, 7.37], [1.89, 19.88, 8.14], [3.78, 20.26, 8.16], [1.89, 16.99, 9.1], [3.78, 19.86, 10.2], [1.9, 16.5, 11.0], [0.0, 16.9, 11.12], [1.89, 18.38, 11.68], [3.79, 18.75, 11.82], [1.89, 15.47, 12.56], [3.79, 18.42, 13.73], [3.79, 20.26, 14.46], [3.79, 15.51, 14.61], [1.89, 16.98, 15.2], [3.79, 17.35, 15.34], [3.79, 19.19, 16.07], [3.79, 17.02, 17.25], [3.79, 18.86, 17.98], [1.89, 19.23, 18.12], [1.89, 15.58, 18.71], [3.79, 15.95, 18.86], [3.79, 17.79, 19.59], [3.79, 15.62, 20.76], [3.79, 17.46, 21.5], [1.92, 17.82, 21.64], [0.03, 19.29, 22.24], [1.92, 19.68, 22.37], [0.08, 16.37, 23.12], [1.99, 19.31, 24.3], [0.14, 16.07, 25.05], [2.03, 16.53, 25.2], [0.17, 17.91, 26.1], [2.09, 18.41, 25.96], [1.74, 20.17, 26.6], [2.35, 4.93, 38.14], [0.48, 4.93, 37.57], [3.33, 3.47, 37.33], [1.41, 3.47, 36.4], [3.32, 4.93, 35.58], [1.45, 4.93, 34.81], [0.52, 3.46, 34.45], [2.45, 3.47, 33.66], [0.54, 4.93, 32.83], [2.47, 4.93, 32.03], [1.55, 3.46, 31.67], [3.47, 3.46, 30.89], [1.55, 4.94, 30.08], [3.43, 4.96, 29.27], [2.51, 3.49, 28.95], [0.61, 3.55, 28.22], [2.35, 7.86, 38.14], [0.48, 7.86, 37.57], [3.33, 6.4, 37.33], [1.41, 6.4, 36.4], [3.32, 7.86, 35.58], [1.45, 7.86, 34.81], [0.52, 6.39, 34.45], [2.45, 6.4, 33.66], [0.55, 7.87, 32.83], [2.48, 7.87, 32.01], [1.56, 6.4, 31.68], [3.48, 6.41, 30.91], [1.61, 7.86, 30.03], [3.5, 7.85, 29.1], [2.52, 6.4, 28.9], [0.65, 6.35, 28.22], [2.35, 10.79, 38.14], [0.48, 10.79, 37.57], [3.33, 9.32, 37.33], [1.41, 9.32, 36.4], [3.32, 10.78, 35.58], [1.45, 10.78, 34.81], [0.52, 9.32, 34.45], [2.45, 9.33, 33.66], [0.56, 10.79, 32.83], [2.5, 10.78, 32.0], [1.57, 9.33, 31.65], [3.52, 9.33, 30.89], [1.66, 10.81, 29.99], [3.55, 10.8, 29.03], [2.64, 9.33, 28.94], [0.77, 9.29, 28.21], [2.35, 13.71, 38.14], [0.48, 13.71, 37.57], [3.33, 12.25, 37.33], [1.41, 12.25, 36.4], [3.32, 13.71, 35.58], [1.45, 13.71, 34.81], [0.52, 12.24, 34.45], [2.45, 12.25, 33.66], [0.55, 13.71, 32.84], [2.49, 13.71, 32.03], [1.58, 12.24, 31.67], [3.52, 12.24, 30.89], [1.62, 13.69, 30.06], [3.51, 13.72, 29.19], [2.65, 12.26, 28.89], [0.75, 12.34, 28.16], [2.35, 16.64, 38.14], [0.48, 16.64, 37.57], [3.33, 15.17, 37.33], [1.41, 15.17, 36.4], [3.32, 16.64, 35.58], [1.45, 16.64, 34.81], [0.52, 15.17, 34.45], [2.45, 15.18, 33.66], [0.54, 16.65, 32.83], [2.47, 16.65, 32.02], [1.57, 15.17, 31.69], [3.5, 15.18, 30.91], [1.53, 16.68, 30.05], [3.41, 16.66, 29.21], [2.51, 15.18, 29.03], [0.66, 15.22, 28.3], [2.35, 19.57, 38.14], [0.48, 19.56, 37.57], [3.33, 18.1, 37.33], [1.41, 18.1, 36.4], [3.32, 19.56, 35.58], [1.45, 19.56, 34.81], [0.52, 18.1, 34.45], [2.45, 18.11, 33.66], [0.54, 19.57, 32.83], [2.46, 19.57, 32.01], [1.53, 18.11, 31.67], [3.45, 18.11, 30.88], [1.56, 19.54, 30.0], [3.45, 19.54, 29.13], [2.44, 18.08, 28.8], [0.56, 18.03, 28.12], [2.35, 2.01, 38.14], [0.48, 2.01, 37.57], [3.33, 0.54, 37.33], [1.41, 0.54, 36.4], [3.32, 2.01, 35.58], [1.45, 2.0, 34.81], [0.52, 0.54, 34.45], [2.45, 0.55, 33.66], [0.54, 2.0, 32.81], [2.47, 2.0, 31.98], [1.53, 0.54, 31.64], [3.47, 0.53, 30.88], [1.58, 2.0, 29.95], [3.42, 1.99, 28.9], [2.57, 0.52, 28.91], [0.69, 0.46, 28.13]], "largest_force_eV_per_A": 0.021}, "notes_on_the_results": {"warnings": ["The Fermi level has reached r²SCAN's own conduction band, whose carriers hold it back, so the barriers are less sure. The edges are read just behind the relaxed atoms."]}, "run_times": ["structure search with the learned potential PET-MAD and D3 (256 atoms): 519 s on 16 vCPUs (AMD EPYC).", "r²SCAN+rVV10 potentials and edges of a bulk crystal in our DFT code (6 atoms): 7 s on 16 vCPUs (Intel Xeon).", "HSE06 band edges of a bulk crystal in our DFT code (6 atoms): 8 s on 16 vCPUs (AMD EPYC).", "r²SCAN+rVV10 relaxation of a slab in our DFT code, 3 runs (112 to 256 atoms): 122 to 1,043 s each on 16 vCPUs (AMD EPYC).", "r²SCAN+rVV10 single point of a slab in our DFT code (256 atoms): 423 s on 60 vCPUs (AMD EPYC).", "r²SCAN+rVV10 single point of a slab in our DFT code, 2 runs (112 to 144 atoms): 113 to 128 s each on 16 vCPUs (AMD EPYC, Intel Xeon)."]}